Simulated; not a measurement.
{"formula": "Ac3Al5SnO14", "space_group": "P321", "property": "band gap", "method": {"name": "HSE06, without phonons or spin–orbit coupling, but for the values that name the coupling", "program": "dft", "known_error": "In our tests on crystals other than halides to which it gave 4 to 6 eV, HSE06 missed 14 measured band gaps by 0.4 eV on average, nearly always too narrow, and 28 edges of absorption by as much, either way."}, "notes": ["HSE06's band edges were sought on its k-mesh, at points where the ground state's bands lie at or near their edges, and where its own levels pointed to a narrower gap. So a place that symmetry doesn't fix is usually taken from those bands, and is only rough.", "The change that spin–orbit coupling makes to the gap is from HSE06 made self-consistent with it.", "Coordinates of k are in the reciprocal axes of the conventional cell."], "structure": {"cell": {"a": 8.341, "c": 5.1}, "sites": [["Al", "2d", "1/3", "2/3", 0.0263], ["Al", "3e", 0.2518, 0, 0], ["Ac", "3f", 0.5725, 0, 0.5], ["Sn", "1b", 0, 0, 0.5], ["O", "2d", "1/3", "2/3", 0.6861], ["O", "6g", 0.0995, 0.8717, 0.7421], ["O", "6g", 0.1577, 0.4606, 0.1665]], "relaxed_in": "r²SCAN", "starting_structure": "a guess, made by putting other elements into another crystal's structure, and relaxing or resizing it with learned potentials"}, "values": {"band_gap_eV": 5.54, "gap_type": "indirect", "valence_top_at": "near k = (0, 0, 0.38)", "conduction_bottom_at": "Γ", "least_direct_gap_eV": 5.61, "least_direct_gap_at": "Γ", "band_gap_with_spin_orbit_eV": 5.49, "least_direct_gap_with_spin_orbit_eV": 5.6}, "ground_state": {"method": "r²SCAN", "program": "dft", "energy_above_hull_meV_per_atom": 0, "band_gap_eV": 4.54, "band_gap_with_spin_orbit_eV": 4.51, "magnetic_order": "none"}, "run_times": {"this_property": ["HSE06 single point with band energies (23 atoms, 36 k-points, bands at 3 k-points): 60 s on 32 vCPUs (Intel Xeon).", "HSE06 single point with band energies (23 atoms, 16 k-points, bands at 1 k-point): 17 s on 16 vCPUs (AMD EPYC).", "HSE06+SOC single point with band energies (23 atoms, 16 k-points, bands at 1 k-point): 6.2 min on 32 vCPUs (Intel Xeon).", "Together these used 3.9 vCPU-hours."]}}